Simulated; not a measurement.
{"material": "I4₁/a BaMoO₄(001) on I4/mmm Sr₃Ti₂O₇(001)", "family": "junctions of semiconductors and insulators", "design": {"substrate": "Sr3Ti2O7", "film": "BaMoO4", "fit": 1}, "method": "One abrupt interface between two stoichiometric slabs in vacuum, at 0 K, with the film strained to the substrate. Indices are on the axes of each space group's standard setting. Each crystal was relaxed beforehand in r²SCAN+rVV10 in VASP. The learned potential PET-MAD ranked its faces and endings, and with D3 chose the arrangement, and but for magnetic metals and some other magnets set the film's thinning and inner displacements and each slab's far face, which DFT holds as they are. r²SCAN+rVV10 in our DFT code (PAW, 480 eV, dipole correction) relaxed up to 6 Å on each side of the interface, and the same atoms of each slab alone, for up to three pairs of endings. The values are those of the pair with the highest work of separation less the cost of its two cuts, which is the potential's less what the bare slabs gain in DFT. Band edges are those of the unstrained bulk crystals in HSE06, plus any spin–orbit shift from r²SCAN in VASP, lined up by the atoms' potentials in each slab's middle, and followed to the interface along any field there.", "check_against_measurements": {"summary": "The valence offsets were compared with published measurements on 103 pairs, whatever face was measured, and the conduction offsets on 40, many of them derived from measured gaps. They were 0.91 and 0.93 eV off (root mean square). Half of the valence offsets were within 0.38 eV, but 19 missed by over 1 eV, and the worst by 3.9 eV. Sorted afterwards, those with a face that is said to be made neutral by a partly filled plane, or with a warning of a field, did no better than predicting no change, and those with a gap of over 6 eV were about 1.2 eV off. The work and the dipole are unchecked. About a fifth of the library was added after this comparison: most of its magnets, ordered alloys and semimetals, every crystal of over 24 atoms, and those with Pr, Nd or a noble gas.", "properties": {"valence offset": {"bar": "missed, with a mean error in a change of 0.92 eV, against a bar of 0.35 and 1.76 for predicting no change", "least_change_taken_as_resolved": "0.95 eV"}, "conduction offset": {"bar": "missed, with a mean error in a change of 0.70 eV, against a bar of 0.35 and 1.42 for predicting no change", "least_change_taken_as_resolved": "0.95 eV"}}}, "known_limit": "Our DFT code often warns that a k-mesh, which is shifted off Γ, lacks the crystal's symmetry. For 107 bulk crystals with that warning, the HSE06 gaps were within 0.1 eV of VASP's. Its effect on the slabs is untested.", "warnings": ["Nothing tests how far the two crystals would react in time, or whether this interface could be grown. Other faces, endings or oxygen contents can give very different values."], "substrate": {"formula": "Sr3Ti2O7", "space_group": "I4/mmm", "lattice_lengths_A": [3.896, 3.896, 20.329], "face": "(001)", "cells_in_the_ending": 1, "outer_planes_before_relaxing": "SrO, TiO₂ at 2.0 Å", "on_the_relaxed_bare_face": "each element's outermost atom lies at a depth of 0.0 Å for O, 0.2 Å for Sr and 1.9 Å for Ti", "hse06_gap_eV": 3.45, "r2scan_rvv10_gap_without_spin_orbit_coupling_eV": 2.35, "spin_orbit_coupling_included": true, "bare_ionisation_energy_eV": 4.77, "bare_electron_affinity_eV": 1.31}, "film": {"formula": "BaMoO4", "space_group": "I4_1/a", "lattice_lengths_A": [5.588, 5.588, 12.626], "face": "(001)", "cells_in_the_ending": 1, "outer_planes_before_relaxing": "O₂, BaMo at 1.0 Å, O₂ at 2.0 Å", "on_the_relaxed_bare_face": "each element's outermost atom lies at a depth of 0.0 Å for O, 0.9 Å for Ba and 1.0 Å for Mo", "note": "The lattice lengths are the unstrained crystal's, and the bare levels the strained film's.", "hse06_gap_eV": 5.52, "r2scan_rvv10_gap_without_spin_orbit_coupling_eV": 4.45, "spin_orbit_coupling_included": true, "bare_ionisation_energy_eV": 8.01, "bare_electron_affinity_eV": 2.49}, "fit": "1 cell of BaMoO₄(001) on 2 of Sr₃Ti₂O₇(001), with [010] along [1-10], in 30.4 Å² and 84 atoms; the film is strained by −1.4% and −1.4% in the plane and +1.0% along its normal", "values": {"valence_offset_eV": -1.96, "conduction_offset_eV": 0.11, "work_of_separation_J_per_m2": 0.88, "shortest_distance_across_A": 2.5, "interface_dipole_eV": 1.28, "alignment": "between types I and II, as the two conduction edges are nearly level"}, "standard_errors": {}, "definitions": {"valence_offset_eV": "The film's valence edge less the substrate's.", "conduction_offset_eV": "The film's conduction edge less the substrate's.", "work_of_separation_J_per_m2": "The energy to part the interface into two relaxed slabs, with the film still strained.", "shortest_distance_across_A": "The shortest distance between an atom of the substrate and one of the film.", "interface_dipole_eV": "How far joining raises the film's levels against the substrate's, from where a common vacuum level puts them."}, "search": ["the learned potential PET-MAD, with D3's dispersion, relaxed 32 placings, and has a work of separation of 0.94 J/m² for this one", "Sr₃Ti₂O₇ ends, before relaxing and in one cell of its face, in SrO, TiO₂ at 2.0 Å", "BaMoO₄ ends, before relaxing and in one cell of its face, in O₂, BaMo at 1.0 Å, O₂ at 2.0 Å"], "other_endings": [], "bonding": "shortest distance across 2.50 Å (O–Sr, the film's atom first); contacts within 1.17 times their covalent radii and 0.7 Å of both atoms' shortest: O–Sr 6.6 per nm² at 2.50–2.54 Å, Ba–O 3.3 per nm² at 2.76 Å", "structure": {"cell_A": [[3.896, 3.896, 0.0], [-3.896, 3.896, 0.0], [0.0, 0.0, 51.2]], "symbols": "O Sr Ti O O Sr O O O Ti Sr O O Sr Ti O O Sr O O O Ti Sr O O Sr Ti O O Sr O O O Ti Sr O O Sr Ti O O Sr O O O Ti Sr O O O Ba Mo O O O O Ba Mo O O O O Ba Mo O O O O Ba Mo O O O O Ba Mo O O O O Ba Mo O O", "substrate_atoms": 48, "positions_from_the_learned_potential_A": [[3.89, 3.89, 6.7], [-1.94, 5.85, 6.9], [-3.89, 3.9, 8.61], [-0.0, 5.84, 8.65], [1.95, 3.89, 8.65], [-1.94, 5.85, 10.63], [3.89, 3.89, 10.62], [0.0, 1.95, 12.56], [-1.95, 3.9, 12.56], [0.0, 0.0, 12.59], [1.95, 1.95, 14.35], [0.0, 0.0, 14.54], [1.95, 1.95, 16.83], [0.0, 0.0, 17.02], [1.95, 1.95, 18.79], [1.95, 3.9, 18.82], [-0.0, 5.84, 18.82], [0.0, 7.79, 20.76], [-1.97, 5.82, 20.74], [-1.93, 3.89, 22.78], [-0.01, 1.92, 22.76], [-1.95, 5.83, 22.77], [-0.01, 7.76, 24.48], [2.06, 2.11, 24.61], [-0.0, 3.89, 6.7], [-1.94, 1.95, 6.9], [0.01, 3.9, 8.61], [-0.0, 1.95, 8.65], [-1.95, 3.89, 8.65], [-1.94, 1.95, 10.63], [-0.0, 3.89, 10.62], [0.0, 5.84, 12.56], [1.95, 3.9, 12.56], [0.0, 3.9, 12.59], [1.95, 5.84, 14.35], [0.0, 3.9, 14.54], [1.95, 5.84, 16.83], [0.0, 3.9, 17.02], [1.95, 5.84, 18.79], [-1.95, 3.9, 18.82], [-0.0, 1.95, 18.82], [-0.01, 3.88, 20.76], [-1.91, 1.99, 20.75], [1.93, 3.9, 22.63], [0.01, 5.85, 22.63], [1.92, 5.8, 22.75], [-0.01, 3.85, 24.48], [1.84, 5.75, 24.72], [1.19, 2.91, 44.5], [-1.6, 3.61, 44.49], [-0.2, 7.15, 43.56], [-0.2, 3.26, 43.5], [0.19, 4.72, 42.55], [-0.59, 1.79, 42.55], [-2.55, 3.8, 41.37], [2.16, 2.72, 41.36], [1.75, 5.21, 40.37], [-2.15, 5.2, 40.37], [0.34, 1.7, 39.37], [-0.74, 4.82, 39.37], [-2.69, 2.87, 38.19], [2.29, 3.64, 38.18], [-0.2, 3.25, 37.18], [-0.2, 7.15, 37.18], [0.19, 0.77, 36.18], [-0.59, 5.74, 36.18], [1.36, 3.79, 35.0], [-1.76, 2.71, 35.0], [-2.15, 5.2, 33.99], [1.75, 5.2, 34.0], [0.34, 5.59, 32.99], [-0.74, 0.92, 32.99], [1.21, 2.87, 31.81], [-1.61, 3.64, 31.81], [-0.23, 7.18, 30.86], [-0.18, 3.29, 30.81], [0.34, 4.7, 29.85], [-0.49, 1.89, 29.76], [-2.3, 3.9, 29.01], [2.39, 2.75, 28.23], [1.84, 5.35, 27.61], [-1.98, 5.02, 27.7], [0.42, 1.06, 26.74], [-0.61, 4.25, 26.87]], "relaxed_positions_A": [[3.89, 3.89, 6.7], [-1.94, 5.85, 6.9], [-3.89, 3.9, 8.61], [-0.0, 5.84, 8.65], [1.95, 3.89, 8.65], [-1.94, 5.85, 10.63], [3.89, 3.89, 10.62], [0.0, 1.95, 12.56], [-1.95, 3.9, 12.56], [0.0, 0.0, 12.59], [1.95, 1.95, 14.35], [0.0, 0.0, 14.54], [1.95, 1.95, 16.83], [0.0, 0.0, 17.02], [1.95, 1.95, 18.79], [1.95, 3.9, 18.82], [0.0, 5.84, 18.82], [0.0, 7.79, 20.75], [-1.97, 5.82, 20.76], [-1.94, 3.88, 22.78], [-0.01, 1.92, 22.77], [-1.95, 5.83, 22.77], [-0.01, 7.76, 24.47], [2.05, 2.09, 24.63], [-0.0, 3.89, 6.7], [-1.94, 1.95, 6.9], [0.01, 3.9, 8.61], [-0.0, 1.95, 8.65], [-1.95, 3.89, 8.65], [-1.94, 1.95, 10.63], [-0.0, 3.89, 10.62], [0.0, 5.84, 12.56], [1.95, 3.9, 12.56], [0.0, 3.9, 12.59], [1.95, 5.84, 14.35], [0.0, 3.9, 14.54], [1.95, 5.84, 16.83], [0.0, 3.9, 17.02], [1.95, 5.84, 18.79], [-1.95, 3.9, 18.82], [0.0, 1.95, 18.82], [-0.01, 3.88, 20.75], [-1.92, 1.98, 20.77], [1.94, 3.9, 22.65], [0.01, 5.84, 22.66], [1.93, 5.81, 22.74], [-0.01, 3.85, 24.47], [1.85, 5.75, 24.76], [1.17, 2.92, 44.45], [-1.63, 3.62, 44.45], [-0.23, 7.17, 43.52], [-0.23, 3.27, 43.45], [0.17, 4.74, 42.5], [-0.62, 1.81, 42.5], [-2.58, 3.81, 41.32], [2.13, 2.73, 41.32], [1.72, 5.22, 40.32], [-2.17, 5.22, 40.32], [0.32, 1.71, 39.32], [-0.77, 4.83, 39.32], [-2.71, 2.88, 38.14], [2.26, 3.66, 38.14], [-0.23, 3.27, 37.14], [-0.23, 7.16, 37.14], [0.16, 0.78, 36.13], [-0.61, 5.75, 36.13], [1.33, 3.81, 34.96], [-1.79, 2.73, 34.96], [-2.17, 5.22, 33.95], [1.72, 5.22, 33.95], [0.32, 5.61, 32.95], [-0.77, 0.93, 32.95], [1.18, 2.88, 31.77], [-1.63, 3.66, 31.77], [-0.26, 7.21, 30.77], [-0.21, 3.32, 30.76], [0.35, 4.73, 29.82], [-0.49, 1.92, 29.71], [-2.26, 3.94, 29.02], [2.38, 2.78, 28.2], [1.84, 5.39, 27.5], [-1.97, 5.04, 27.68], [0.43, 1.01, 26.75], [-0.61, 4.25, 26.86]], "largest_force_eV_per_A": 0.033}, "run_times": ["structure search with the learned potential PET-MAD and D3 (84 atoms): 159 s on 16 vCPUs (AMD EPYC).", "r²SCAN+rVV10 potentials and edges of a bulk crystal in our DFT code, 2 runs (12 atoms): 6 to 9 s each on 16 vCPUs (AMD EPYC).", "HSE06 band edges of a bulk crystal in our DFT code, 2 runs (12 atoms): 9 to 14 s each on 16 vCPUs (AMD EPYC).", "r²SCAN+rVV10 relaxation of a slab in our DFT code, 3 runs (36 to 84 atoms): 58 to 494 s each on 16 vCPUs (AMD EPYC, Intel Xeon).", "r²SCAN+rVV10 single point of a slab in our DFT code, 3 runs (36 to 84 atoms): 22 to 71 s each on 16 vCPUs (AMD EPYC, Intel Xeon)."]}